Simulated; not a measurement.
{"property": "segregation of a dopant, solute or vacancy to a planar fault", "host": "Nb", "host_structure": "bcc", "fault": "top of the slip by 1/2[1 -1 1] on (1 1 0)", "guest": "Y on a site of Nb", "series": ["Guests on sites of Nb at the top of the slip by 1/2[1 -1 1] on (1 1 0) in bcc Nb"], "definition": "A segregation energy is that of the cell with the guest at a site, less that with it at the reference, 10.6 Å from the fault's middle. A negative one means that the fault binds the guest. The crystal has slipped by 0.50 of the vector, where its energy is highest, so a negative one lowers the barrier to slip.", "method": "r²SCAN, with plane waves and PAW, in a fixed periodic cell of 108 sites, in which the faults lie 21 Å apart and the guest 9.3 Å from its images. The learned potential PET-MAD, which knows no charge, relaxed 15 starts, with the guest or its neighbours pushed off each site. r²SCAN relaxed every atom, from each ideal site, keeping each start's symmetry, with each atomic plane's centre held sideways. The plane waves faded out smoothly about a cutoff of 330 eV, with Gaussian smearing of 0.2 eV, and energies are taken to zero width. It was relaxed on 4×3×1 k-points, and its energy is on 7×6×2 (generalised). The DFT code's search for lower electronic states ran on each final structure, on the coarser mesh, and included magnetic ones. PBEsol and RPBE repeated the main sites as single points on r²SCAN's structures, at 300 and 300 eV. The structures were scaled by 0.991 for PBEsol and 1.008 for RPBE, which brings the pure host to that functional's own volume. There is no spin–orbit coupling, and no vibration or temperature. Neighbours are listed out to 3.49 Å, or to 1.22 times the nearest one's distance if that is more.", "known_errors": "These segregation energies haven't been checked against measurements. Wider or longer cells, or denser k-meshes, moved the energies of ten substitutional solutes in nonmagnetic elemental metals by 0.005 eV (5%) on average, and at most by 0.02. Larger cells weren't tried in compounds. A search with three times the starts and no symmetry changed one of 13 cases drawn at random, none of them an interstitial, by over 0.01 eV. That was Ni in TiN, by 0.06, which can leave its site in several directions. A metal's expansion is an estimate, corrected by the finer mesh's stress and a guessed stiffness, and can differ by 0.05 Å from its relaxed structure's.", "segregation_energy_on_the_site_nearest_the_fault's_middle_eV": {"r2SCAN": -0.521, "PBEsol": -0.514, "RPBE": -0.483}, "agreement": "The methods agree on the sign. They span 0.038, or 8% of their mean size.", "sites": [{"height_ang": -1.25, "segregation_energy_eV": {"r2SCAN": -0.521, "PBEsol": -0.514, "RPBE": -0.483}, "r2SCAN": {"without_the_guest": {"neighbours_ang": "4 Nb at 2.861, 2 Nb at 2.868, 2 Nb at 2.882, 2 Nb at 3.304, 2 Nb at 3.310", "bader_charge_e": -0.02}, "neighbours_ang": "2 Nb at 2.935, 1 Nb at 2.970, 1 Nb at 2.982, 1 Nb at 3.016, 1 Nb at 3.028, 1 Nb at 3.054, 1 Nb at 3.088, 1 Nb at 3.290, 1 Nb at 3.320, 1 Nb at 3.399, 1 Nb at 3.424", "move_off_the_site_ang": 0.13, "bader_charge_e": 1.15, "segregation_on_the_coarser_mesh_eV": -0.523}}, {"height_ang": -3.6, "segregation_energy_eV": {"r2SCAN": 0.002, "PBEsol": -0.003, "RPBE": 0.008}, "r2SCAN": {"without_the_guest": {"neighbours_ang": "2 Nb at 2.846, 4 Nb at 2.861, 2 Nb at 2.868, 2 Nb at 3.291, 2 Nb at 3.304, 2 Nb at 3.310", "bader_charge_e": 0.02}, "neighbours_ang": "3 Nb at 2.971, 3 Nb at 2.978, 1 Nb at 2.994, 1 Nb at 3.000, 1 Nb at 3.307, 3 Nb at 3.315, 2 Nb at 3.342", "move_off_the_site_ang": 0.01, "bader_charge_e": 1.13, "segregation_on_the_coarser_mesh_eV": 0.006}}, {"height_ang": -5.91, "segregation_energy_eV": {"r2SCAN": 0.077}, "r2SCAN": {"without_the_guest": {"neighbours_ang": "2 Nb at 2.846, 6 Nb at 2.862, 2 Nb at 3.291, 4 Nb at 3.305", "bader_charge_e": 0.01}, "neighbours_ang": "3 Nb at 2.976, 1 Nb at 2.981, 4 Nb at 2.987, 3 Nb at 3.321, 1 Nb at 3.327, 2 Nb at 3.341", "move_off_the_site_ang": 0.04, "bader_charge_e": 1.12, "segregation_on_the_coarser_mesh_eV": 0.08}}, {"height_ang": -8.25, "segregation_energy_eV": {"r2SCAN": -0.012}, "r2SCAN": {"without_the_guest": {"neighbours_ang": "8 Nb at 2.862, 6 Nb at 3.305", "bader_charge_e": 0.0}, "neighbours_ang": "4 Nb at 2.985, 2 Nb at 2.993, 2 Nb at 3.002, 2 Nb at 3.322, 2 Nb at 3.333, 2 Nb at 3.347", "move_off_the_site_ang": 0.01, "bader_charge_e": 1.13, "segregation_on_the_coarser_mesh_eV": -0.013}}, {"height_ang": -10.59, "role": "the reference", "stands_at_eV": 0.0, "r2SCAN": {"without_the_guest": {"neighbours_ang": "8 Nb at 2.861, 6 Nb at 3.304", "bader_charge_e": 0.0}, "neighbours_ang": "4 Nb at 2.986, 4 Nb at 2.993, 2 Nb at 3.320, 4 Nb at 3.334", "move_off_the_site_ang": 0.0, "bader_charge_e": 1.13}}], "change_in_the_fault's_energy_for_each_percent_of_those_sites_mJ_per_m2": {"about": "It's an estimate for dilute guests spread at random, with no segregation. One part sums the energies on the 6 atomic planes of Nb nearest the fault, and is uncertain by about 1.5, from the reference alone. The other is from the fault's own stress, as each per cent changes the lattice by +0.171%, taken as alike along all axes.", "r2SCAN": -15.1, "its_parts": {"from_the_sites": -18.3, "from_the_lattice": 3.2}}, "relaxation_volume_at_the_reference_from_the_cell's_pressure_r2SCAN_ang3": 9.3, "clean_fault_r2SCAN": {"energy_mJ_per_m2": 670, "expansion_along_the_normal_ang": 0.15, "volume_for_each_site_ang3": 18.16}, "perfect_crystal_r2SCAN": {"space_group": "Im-3m (229)", "unstrained_cell_to_which_the_indices_refer": {"a_ang": 3.304, "b_ang": 3.304, "c_ang": 3.304, "alpha": 90.0, "beta": 90.0, "gamma": 90.0}, "bulk_modulus_at_fixed_shape_and_sites_GPa": 174}, "structures_r2SCAN": {"about": "The atoms are those nearest the guest, in Å from it, with z along the fault's normal.", "cell_ang": [[7.629, -5.395, 0.0], [1.907, 10.79, 0.0], [-1.431, 0.0, 21.181]], "at_a_height_of_-1.25_ang": ["Y 0.000 0.000 0.000", "Nb -1.523 -0.020 2.507", "Nb 1.506 0.104 2.519", "Nb 2.968 0.006 -0.099", "Nb -2.980 0.079 -0.090", "Nb -0.989 -1.326 -2.522", "Nb 0.966 1.382 -2.514", "Nb 0.942 -2.902 -0.137", "Nb -0.977 2.927 -0.119", "Nb -1.938 -2.655 -0.138", "Nb 1.913 2.710 -0.137", "Nb 1.907 -1.338 -2.475", "Nb -1.931 1.395 -2.459", "Nb -0.521 -2.659 2.407", "Nb 0.497 2.732 2.407", "Nb 2.334 -2.581 2.387", "Nb -2.374 2.631 2.396", "Nb 3.800 -2.656 -0.115", "Nb -0.012 -4.021 -2.485", "Nb 3.807 1.365 -2.512", "Nb -3.830 -1.304 -2.510", "Nb -0.010 4.069 -2.475", "Nb -0.012 0.029 -4.786", "Nb -3.369 -2.715 2.378", "Nb 3.363 2.759 2.372", "Nb 0.465 -1.308 4.774", "Nb -4.359 0.050 2.398", "Nb -0.493 1.370 4.775"], "at_the_reference": ["Y 0.000 0.000 0.000", "Nb -0.987 2.816 -0.002", "Nb 0.987 -2.816 0.002", "Nb 2.987 -0.002 -0.001", "Nb -2.987 0.002 0.001", "Nb 0.994 1.401 2.451", "Nb 0.997 1.397 -2.452", "Nb -0.997 -1.397 2.452", "Nb -0.994 -1.401 -2.451", "Nb 1.920 2.709 -0.003", "Nb -1.920 -2.709 0.003", "Nb -1.915 1.360 2.367", "Nb -1.914 1.359 -2.367", "Nb 1.914 -1.359 2.367", "Nb 1.915 -1.360 -2.367", "Nb 3.815 -2.697 0.000", "Nb 3.818 1.341 2.358", "Nb -3.818 -1.341 -2.358", "Nb 0.000 4.050 2.357", "Nb 3.819 1.344 -2.361", "Nb -3.819 -1.344 2.361", "Nb 0.000 -4.050 -2.357", "Nb -0.002 4.049 -2.360", "Nb 0.002 -4.049 2.360", "Nb 0.003 -0.002 -4.710", "Nb -0.003 0.002 4.710"]}, "run_times": ["r²SCAN relaxation of the perfect crystal, in the DFT code (1 atoms): 10 s on 8 vCPUs (AMD EPYC).", "r²SCAN single points of the perfect crystal, in the DFT code (9 atoms): 92 s on 8 vCPUs (AMD EPYC).", "r²SCAN relaxations and single points along a slip, in the DFT code (9 atoms): 544 s on 16 vCPUs (AMD EPYC).", "a search of a guest's sites and forms on the learned potential PET-MAD (108 atoms): 42 s on 16 vCPUs (AMD EPYC).", "r²SCAN runs of the wide cell without a guest, in the DFT code, 2 runs (108 atoms): 261 to 439 s each on 16 vCPUs (AMD EPYC, Intel Xeon).", "r²SCAN relaxation and single point of a guest at one site, in the DFT code, 5 runs (108 atoms): 1,579 to 3,502 s each on 16 vCPUs (AMD EPYC, AMD EPYC 9755, Intel Xeon).", "PBEsol search for the perfect crystal's volume, in the DFT code (1 atoms): 4 s on 8 vCPUs (AMD EPYC).", "PBEsol single points on r²SCAN's structures, in the DFT code, 3 runs (108 atoms): 487 to 1,204 s each on 16 vCPUs (AMD EPYC, Intel Xeon).", "RPBE search for the perfect crystal's volume, in the DFT code (1 atoms): 4 s on 8 vCPUs (AMD EPYC).", "RPBE single points on r²SCAN's structures, in the DFT code, 3 runs (108 atoms): 728 to 1,041 s each on 16 vCPUs (AMD EPYC 9755, Intel Xeon)."]}